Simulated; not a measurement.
{"film": "amorphous In₂O₃", "defect": "an added N₂ molecule", "series": "N₂ molecules in amorphous In₂O₃, from site to site", "method": "Plane-wave PAW DFT in our DFT code, at the one k-point (¼, ¼, ¼) and at the film's own fixed lattice. r²SCAN found the structures, with the middle of a smooth cutoff at 330 eV in the searches and then at 540 eV. HSE06, DD-PBE0 and HISS are single points at those structures, at 510 eV. DD-PBE0 has 1/ε∞ = 0.243 of exact exchange, by the film's calculated ε∞, and HISS is a double range-separated hybrid. An even number of electrons was relaxed without spin, and then tested for a lower magnetic state in r²SCAN, but not in the hybrids. \"HSE06, relaxed\" is no single point, but has each structure converged again in HSE06. At each charge DFT relaxed starting structures about the site. Where a first round of those gave a form of the wanted sort, with an even number of electrons, a learned potential proposed more. The lowest form of that sort was taken, which needn't be the lowest in the cell. Where hops were searched, it then settled, step by step, into any lower minimum that it reaches with its charge kept, either over less than 0.2 eV or, if that minimum is no hop away, by a way no higher than its lowest hop. The film wasn't annealed about it. Only whole, neutral N₂ was searched. The first starts lay within about 3.5 Å of the chosen O, and were followed wherever they relaxed to. No dispersion correction was added, which would lower a molecule's energy in the film. Its turning and rattling are treated as harmonic vibrations, which is crude in a wide void. A hop moves the defect by over 1.5 Å, or changes which anions are bonded to each other. It keeps its charge all the way, and in r²SCAN has a barrier back of at least 0.15 eV. Ways on which the charge leaves for a band weren't aimed at, and don't count. A hop may only cross the void that it's in, and leaving that can take several times as much, so the lowest doesn't show how mobile it is. It starts beside its cell's widest void, so the barriers to leaving that are probably higher than those between narrower places. A hop's barrier is r²SCAN's highest saddle over the start, with no zero-point energy or correction for images. Where it has several, those within 0.1 eV of that one were tested too, and some lower ones, as where its prefactor is large. Its rate adds the waiting time over any of them that lengthens the wait by a quarter or more in some method. An untested one may still be the slowest. A rate is along that one way, and counts no time in any minimum but the start. A hop's end may fall further. A single hop may be undone, so these aren't the activation energies of diffusion. Climbing-image nudged elastic bands (NEBs) ran towards the likeliest neighbouring minima. A saddle was sought at each hump, and any that converged was relaxed down both sides, until saddles, or NEBs with no hump, joined the two ends, or a few rounds had run. The lowest hops found are given, with each sort of end in turn. Rates are from harmonic transition-state theory with quantum modes and no thermal expansion, times Skodje and Truhlar's tunnelling factor for a parabolic barrier. A prefactor is one saddle's rate divided by exp(−barrier/kT), so it includes the zero-point energy, which the barrier leaves out. Every method's rate has r²SCAN's prefactor, in which any other mode within 15 cm⁻¹ of zero counts as 15. The modes are the whole cell's, at the lower cutoff. Structures and charges are r²SCAN's. A way that was still unjoined after a few rounds of NEBs was dropped, unless those put it under every joined hop, in which case more were run. In, Ga and Zn count as bonded to O, F or N within 2.65, 2.35 and 2.5 Å, and to Cl within 0.35 more. Two anions are bonded within 2.1 Å, or 2.3 with Cl. A metal's count of O leaves out an added O₂. Its bond to O is broken or made if it passes that length by 0.15 Å on both sides.", "film's_making": "The film is modelled by 7 cubic, periodic and stoichiometric cells of 180 atoms, with no surface and no hydrogen of their own. A learned potential cooled each from a melt, at 30 K/ps from 1,900 to 700 K, at no pressure. Most compositions were cooled more slowly, but those like this one then tend to crystallise. 5 more of this film's cells were dropped for beginning to crystallise. r²SCAN relaxed the cells to zero pressure, though a cube keeps a shear stress of about 1 GPa, and aged them: it put a vacancy (neutral, and +2) or a proton at each O, or a hydride beside each metal atom, relaxed, undid that and relaxed again, and kept any form that was over 0.04 eV lower with no O–O or metal–metal bond. A wider search can still find lower ones. A sputtered or ALD film isn't made so, and its structure may differ.", "known_errors": "At 14 sites of seven such defects in two compositions, r²SCAN's search was repeated with about twice the starts and paths. Two, of F and Cl in an O's place, found lower starts and hadn't ended. Of the others' 14 lowest barriers, eight stayed within 0.05 eV, and six fell, by 3 to 23%, so a lower hop is often missed. Converged again in cells four times as large, in r²SCAN at the lower cutoff, 13 barriers moved by 0.06 eV (root mean square; 4% of their mean), and one of them by about 20%. Another, which moves 26 atoms, didn't converge there. At the same structures, 94 r²SCAN barriers, none of them O₂'s, differed in VASP by 0.05 eV (root mean square; 4% of their mean), and the oxide ion's by 9%. Against the RPA at the same structures, 131 barriers of F, Cl, N₂ and the oxide ion differed by 8% in r²SCAN, 4% in HSE06, 5% in DD-PBE0 and 14% in HISS (root mean squares, over their mean of 1.3 eV). These defects' prefactors weren't tested, and nor was the harmonic approximation.", "lab_check": "We know of no measured barrier or rate that is surely this defect's, so these values are unchecked.", "cell": {"atoms": "In72 O108", "side_Å": 13.59, "film's_density_g/cm³": 6.77}, "site": "cell 7, site 117, an O that was chosen beside its cell's widest void", "charges": [{"charge": "0", "start": {"it_is": "an N₂ molecule", "bonds": ["N–N at 1.096 Å"], "its_anions": [{"atom": "N", "its_metals_(and_how_many_O_each_has)": "none", "Bader_charge_e": -0.01}, {"atom": "N", "its_metals_(and_how_many_O_each_has)": "none", "Bader_charge_e": -0.09}]}, "search": "12 relaxations at neighbouring places, 13 NEBs and 9 saddles, some of which may be the same", "hops": [{"hop": "N₂ moves to another place", "its_move_Å": 5.45, "saddles_on_the_way": 1, "film's_change": {"furthest_move": "N by 5.87 Å", "move_over_0.5_Å": "2 N and 1 O", "bonds_made": "1 In–O"}, "saddle": {"its_unstable_mode_moves_most": "N", "bonds": ["N–N at 1.100 Å"], "its_anions": [{"atom": "N", "its_metals_(and_how_many_O_each_has)": "none", "Bader_charge_e": -0.1}, {"atom": "N", "its_metals_(and_how_many_O_each_has)": "none", "Bader_charge_e": -0.03}], "atoms_within_3.5_Å_of_the_moving_N_xyz": "N 0.00 0.00 0.00; N -0.72 0.32 0.77; O -1.79 -1.05 -1.35; O 1.24 1.59 1.66; In -1.60 -2.16 0.36; O -1.29 2.37 -0.60; O -0.13 -1.89 2.04; O 2.43 -1.38 -0.64; O 2.03 1.83 -0.98; In 2.88 0.54 0.45; In -2.21 0.95 -1.75; In 0.59 2.96 0.08; In 0.77 -0.01 3.06; O 0.21 -0.35 -3.37", "imaginary_wavenumber_cm⁻¹": 82}, "end": {"it_is": "an N₂ molecule", "bonds": ["N–N at 1.100 Å"], "its_anions": [{"atom": "N", "its_metals_(and_how_many_O_each_has)": "none", "Bader_charge_e": -0.07}, {"atom": "N", "its_metals_(and_how_many_O_each_has)": "none", "Bader_charge_e": -0.07}]}, "end_over_the_start_eV": {"r²SCAN": 0.67, "HSE06": 0.71, "DD-PBE0": 0.71, "HISS": 0.72, "HSE06, relaxed": 0.73}, "barrier_eV": {"r²SCAN": 1.33, "HSE06": 1.37, "DD-PBE0": 1.37, "HISS": 1.42, "HSE06, relaxed": 1.39}, "barrier's_range_across_methods": {"eV": 0.08, "percent_of_their_mean": 6}, "zero-point_change_eV": 0.0, "rates": {"100 °C": {"prefactor_THz": 0.77, "log10_of_the_rate_per_second": {"r²SCAN": -6.1, "HSE06": -6.6, "DD-PBE0": -6.6, "HISS": -7.3, "HSE06, relaxed": -6.9}, "range_in_decades": 1.1}, "250 °C": {"prefactor_THz": 0.77, "log10_of_the_rate_per_second": {"r²SCAN": -1.0, "HSE06": -1.3, "DD-PBE0": -1.3, "HISS": -1.8, "HSE06, relaxed": -1.5}, "range_in_decades": 0.8}, "400 °C": {"prefactor_THz": 0.76, "log10_of_the_rate_per_second": {"r²SCAN": 1.9, "HSE06": 1.6, "DD-PBE0": 1.6, "HISS": 1.3, "HSE06, relaxed": 1.5}, "range_in_decades": 0.6}}}], "barriers_of_the_other_hops_that_were_found,_in_r²SCAN_at_the_lower_cutoff_eV": [2.86, 3.08]}], "note_on_the_runs": "A run of rough relaxations has up to four, with the time of all and the steps of the longest.", "run_times": ["rough r²SCAN relaxations of a search, in our DFT code, 3 runs (182 atoms): 938 to 1,325 s each on 4 vCPUs (AMD EPYC).", "rough r²SCAN bands, with their saddles and descents, in our DFT code, 13 runs (182 atoms): 458 to 8,279 s each on 4 vCPUs (AMD EPYC, Intel Xeon).", "r²SCAN saddle search and single point, in our DFT code (182 atoms): 652 s on 8 vCPUs (Intel Xeon).", "single points in HSE06, DD-PBE0, HISS, with the search for lower states, in our DFT code, 2 runs (182 atoms): 40 to 47 s each on one H100.", "HSE06 saddle search and single point, in our DFT code (182 atoms): 42 s on one H100.", "r²SCAN relaxation and single point, in our DFT code (182 atoms): 371 s on 8 vCPUs (AMD EPYC).", "HSE06 relaxation and single point, in our DFT code (182 atoms): 46 s on one H100.", "the whole cell's rough r²SCAN force constants, by finite differences, in our DFT code, 2 runs (182 atoms): 265 to 273 s each on one H100."]}